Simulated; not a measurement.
{"formula": "CuPS4", "space_group": "C2/c", "property": "Bader charges", "method": {"name": "r²SCAN+rVV10, with Bader's analysis of the density", "program": "our DFT code", "known_error": "In our tests on over 100 crystals, our DFT code's and VASP's mean charges of an element differed by 0.01 e in the median, and by about 0.3 e at most, in perchlorates, where our DFT code's match a calculation with all the electrons."}, "notes": ["A Bader charge is not an oxidation state: in a salt it's usually smaller, and in an alloy it also counts how the atoms share the space.", "Our own script averages the atoms' charges, and gives any maximum of the density on a bond between two like atoms of a non-metal or metalloid to those atoms.", "The remaining notes are on the crystal's structure and ground state.", "r²SCAN+rVV10 puts Cu's and Ag's filled d levels too high, so such a compound's gap is typically 0.6 to 1.1 eV too narrow, and can close."], "caution": "The crystal's structure or ground state is in some doubt; see the notes after the results.", "values": {"mean_charges_e": {"Cu": 0.72, "P": 1.68, "S": -0.6}, "mean_basin_volumes_Å3": {"Cu": 14.5, "P": 10.1, "S": 29.9}}, "structure": {"cell": {"a": 12.118, "b": 8.934, "c": 5.572, "beta": 106.93}, "sites": [["Cu", "4c", 0.25, 0.25, 0], ["P", "4e", 0, 0.7483, 0.25], ["S", "8f", 0.0986, 0.3687, 0.0508], ["S", "8f", 0.1305, 0.1342, 0.6752]], "relaxed_in": "r²SCAN+rVV10", "starting_structure": "a guess, made by putting other elements into another crystal's structure, and relaxing or resizing it with learned potentials"}, "ground_state": {"method": "r²SCAN+rVV10", "program": "our DFT code", "energy_above_hull_meV_per_atom": 51, "magnetic_order": "none"}, "notes_on_the_results": {"notes": ["The remaining notes are on the crystal's structure and ground state.", "The crystal's relaxation began in space group P-1 with 12 atoms in the primitive cell, and ended within 0.03 Å of the higher symmetry of space group C2/c.", "Learned potentials relaxed some other structures of this formula and put them higher, and DFT didn't calculate them, so one may still be lower."]}, "run_times": {"this_property": ["Our DFT code, r²SCAN+rVV10 single point with Bader charges (12 atoms, 168 k-points): 19 s on 16 vCPUs (AMD EPYC)."]}}